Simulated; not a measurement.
{"series": "Core-level shifts of the host's atoms around a guest on a site of Zr next to N on a site of O in Hf₀.₅Zr₀.₅O₂ in hafnia's polar orthorhombic form, with Hf and Zr in alternate (001) planes", "what_changes": "the guest and the charge, and with them at times the shape or the kind of site", "about": "These values are gathered from the members' own records, and the series may have further members that aren't given here. A pair of members is compared in the methods that have both. The methods disagree on it if two put it in opposite orders, each by more than any stated margin, and it's otherwise too close to tell if one is within that margin. Signs are counted likewise. A percentage is null where the mean size is within the margin. Agreement between methods doesn't show that they're right.", "quantities": [{"quantity": "the Hf 4f shift of the defect's own Hf, or else of the one whose bonds it changes most, or if our count of bonds finds none, of the one within 5.5 Å that has the largest initial-state shift, against its own site in the perfect crystal (or, if it's on none, the mean of the sites), in eV", "methods_and_checks": ["Each is a ΔSCF shift in VASP, with a whole core hole, on r²SCAN's structure in a cell of 144 sites, and is positive for a higher binding energy. A small v is a vacancy. This method missed its lab check: r²SCAN's shifts of hosts' atoms were a mean 56% off those measured for the same bonds at surfaces, at interfaces and in films, mostly too large at charged defects and too small at neutral ones, and its shifts of guests were 89% off. That of Si–H in silicon had the wrong sign, and no metal's line was checked. In our tests on a few gas molecules, this PAW file for Hf, with its frozen core, made Hf 4f shifts from the HfO₂ molecule's line about 0.3 eV (19%) larger than all-electron ΔSCF's in PySCF."], "members": [{"member": "La_Zr–N_O(+2)", "note": "The Hf is on or near a site of its own, 2.2 Å from the nearest part of the defect, and has 6 O at 2.08 to 2.22 Å and 1 N at 2.28 Å. The empty site of O is of kind 3 of 4, which has 2 Hf at 2.04 to 2.13 Å and 1 Zr at 2.17 Å in the perfect crystal.", "r²SCAN": 0.21, "HSE06": 0.22, "PBEsol": 0.19}, {"member": "La_Zr–N_O(0)", "note": "The Hf is on or near a site of its own, 2.1 Å from the nearest part of the defect, and has 6 O at 2.00 to 2.25 Å and 1 N at 2.14 Å. The site of O that holds N is of kind 4 of 4, which has 2 Zr at 2.04 to 2.16 Å and 1 Hf at 2.13 Å in the perfect crystal. Another Hf's initial-state shift in r²SCAN is the other way, +0.32 eV against this one's -0.18.", "r²SCAN": -0.25, "HSE06": -0.24, "PBEsol": -0.23}], "agreement": {"margin": 0.1, "all methods": {"on_each_member's_sign": {"agree": 2, "disagree": 0}, "on_each_pair's_order": {"agree": 1, "disagree": 0}}, "HSE06 against r²SCAN": {"on_each_member's_sign": {"agree": 2, "disagree": 0}, "on_each_pair's_order": {"agree": 1, "disagree": 0}, "mean_difference": 0.01, "mean_absolute_difference_as_percent_of_the_mean_size": 4.3, "mean_absolute_difference_in_changes_between_members_as_percent_of_their_mean_size": 0.0}, "PBEsol against r²SCAN": {"on_each_member's_sign": {"agree": 2, "disagree": 0}, "on_each_pair's_order": {"agree": 1, "disagree": 0}, "mean_difference": 0.0, "mean_absolute_difference_as_percent_of_the_mean_size": 8.7, "mean_absolute_difference_in_changes_between_members_as_percent_of_their_mean_size": 8.7}}}, {"quantity": "the O 1s shift of any O that is bonded to H, or else of the defect's own O, or else of the one whose bonds it changes most, or if our count of bonds finds none, of the one within 5.5 Å that has the largest initial-state shift, against its own site in the perfect crystal (or, if it's on none, the mean of the sites), in eV", "methods_and_checks": ["Each is a ΔSCF shift in VASP, with a whole core hole, on r²SCAN's structure in a cell of 144 sites, and is positive for a higher binding energy. A small v is a vacancy. This method missed its lab check: r²SCAN's shifts of hosts' atoms were a mean 56% off those measured for the same bonds at surfaces, at interfaces and in films, mostly too large at charged defects and too small at neutral ones, and its shifts of guests were 89% off. That of Si–H in silicon had the wrong sign, and no metal's line was checked."], "members": [{"member": "La_Zr–N_O(+2)", "note": "The O is on or near a site of its own, 1.5 Å from the nearest part of the defect, and has 1 N at 1.48 Å, 2 Hf at 2.11 to 2.78 Å and 1 Zr at 2.35 Å. The empty site of O is of kind 3 of 4, which has 2 Hf at 2.04 to 2.13 Å and 1 Zr at 2.17 Å in the perfect crystal.", "r²SCAN": 2.66, "HSE06": 2.74, "PBEsol": 2.57}, {"member": "La_Zr–N_O(0)", "note": "The O is on or near a site of its own, 2.5 Å from the nearest part of the defect, and has 2 Hf at 2.10 to 2.20 Å, 1 Zr at 2.18 Å and 1 La at 2.49 Å. The site of O that holds N is of kind 4 of 4, which has 2 Zr at 2.04 to 2.16 Å and 1 Hf at 2.13 Å in the perfect crystal. Another O's initial-state shift in r²SCAN is the other way, +2.13 eV against this one's -0.37.", "r²SCAN": -0.39, "HSE06": -0.41, "PBEsol": -0.37}], "agreement": {"margin": 0.1, "all methods": {"on_each_member's_sign": {"agree": 2, "disagree": 0}, "on_each_pair's_order": {"agree": 1, "disagree": 0}}, "HSE06 against r²SCAN": {"on_each_member's_sign": {"agree": 2, "disagree": 0}, "on_each_pair's_order": {"agree": 1, "disagree": 0}, "mean_difference": 0.03, "mean_absolute_difference_as_percent_of_the_mean_size": 3.3, "mean_absolute_difference_in_changes_between_members_as_percent_of_their_mean_size": 3.3}, "PBEsol against r²SCAN": {"on_each_member's_sign": {"agree": 2, "disagree": 0}, "on_each_pair's_order": {"agree": 1, "disagree": 0}, "mean_difference": -0.035, "mean_absolute_difference_as_percent_of_the_mean_size": 3.6, "mean_absolute_difference_in_changes_between_members_as_percent_of_their_mean_size": 3.6}}}]}